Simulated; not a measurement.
{"formula": "Fr2RbGdCl6", "space_group": "Fm-3m", "property": "magnetic ground state among collinear orders", "method": {"name": "r²SCAN+rVV10", "program": "dft", "known_error": "On compounds whose moments are Gd's in our tests, it told rightly whether a magnet has a net moment or is an antiferromagnet in 74 of 88, and gave a net moment to 14 of the 68 antiferromagnets."}, "notes": ["The moments are spins alone, and a site's is that within a sphere whose radius is about 0.4 of its atom's shortest bond.", "The values with spin–orbit coupling rest on a further run, with no atom moved and the spins started along c. All the others leave it out.", "Nearly all the compounds of Fr from which the hull is built are copies of like elements' compounds, so a missing competing phase is likelier than usual.", "The gap of a halide in r²SCAN+rVV10 is typically 25 to 35% too narrow, by our tests.", "With spin–orbit coupling a gap in r²SCAN+rVV10 is usually too narrow, so it needn't be nearer the real one than the gap without."], "caution": "Some of these results are doubtful; see the notes after them.", "structure": {"cell": {"a": 11.393}, "sites": [["Fr", "8c", 0.25, 0.25, 0.25], ["Rb", "4a", 0, 0, 0], ["Gd", "4b", 0.5, 0.5, 0.5], ["Cl", "24e", 0.2678, 0, 0]], "relaxed_in": "r²SCAN+rVV10", "starting_structure": "a guess, made by putting other elements into another crystal's structure, with its cell estimated from like compounds, by learned potentials and a fit to DFT's volumes"}, "values": {"magnetic_order": "ferromagnetic", "kind_of_order_is_decided_in_this_method": false, "net_moment_μB_per_formula_unit": 7.0, "magnetisation_T": 0.22, "site_moments_μB": {"Gd": 6.94}, "with_spin_orbit": {"sizes_of_spin_moments_μB": {"Gd": 6.91}, "net_spin_moment_μB_per_formula_unit": 6.97}, "without_it_on_the_same_k_points": {"sizes_of_spin_moments_μB": {"Gd": 6.94}, "net_spin_moment_μB_per_formula_unit": 7.0}}, "ground_state": {"method": "r²SCAN+rVV10", "program": "dft", "energy_above_hull_meV_per_atom": 25}, "notes_on_the_results": {"notes": ["The magnetic order is undecided, since the lowest states are too close to rank with confidence. One of them has opposed spins and no net moment, and the values are for another. The spins lie 8.1 Å or more apart and hardly couple, so they would be paramagnetic at all but the lowest temperatures.", "This is the lowest state found from three collinear starts. With the full k-points, and relaxed only where that promised a gain, the best other state, in which the share of Gd–Gd pairs that are opposed is half at 8.06 Å, lies within 0.1 meV per Gd of it."]}}